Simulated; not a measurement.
{"formula": "Mg2Ni3As", "space_group": "P6_3/mmc", "property": "orbital make-up of the electronic states", "method": {"name": "r²SCAN, with Löwdin's projections of the states", "program": "our DFT code", "known_error": "In our tests on 61 crystals, our DFT code and VASP agreed within 0.05 eV on a centre and 1 point on a share nine times in ten, but another choice of orbitals often changes a share by 10 to 60% of itself, and typically moves a centre by 0.1 eV, or by 0.3 for an early metal's d and 0.7 for a metal's p."}, "notes": ["Our DFT code projects the states on free atoms' orbitals, made orthogonal by Löwdin's method, and our own script averages over energy, so counts and shares are approximate.", "A shell's centre is the mean energy of the middle 80% of its filled states, over all its element's atoms, and its marks are the means around their 10% and 90% points. Its count includes its share of the bonds, so a formally empty shell has one too.", "Energies are from the Fermi level, and states are counted down to −12 eV, or −17 for As 4s and As 4p. A shell may have gaps between its marks, so its centre is a mean and needn't be a level. Weight in a distant band can pull a mark far out, and the centre too.", "Densities of states are of both spins, and are converged to about 5%, except beside narrow peaks and in dips. Those at the Fermi level are averaged over about 0.1 eV, so beside a steep edge they take in its tail.", "The rest of the states lies in shells that aren't named, such as most elements' outer s, or in no orbital, as between the atoms. Most metals' empty p shells aren't projected on, so their neighbours' counts and shares take in part of that weight."], "caution": "The crystal's structure or ground state is in some doubt; see the notes after the results.", "values": {"filled_shells": {"Ni 3d": {"electrons_per_atom": 8.9, "centre_eV": -1.99, "lower_mark_eV": -3.5, "upper_mark_eV": -0.8}, "As 4s": {"electrons_per_atom": 1.7, "centre_eV": -12.32, "lower_mark_eV": -13.3, "upper_mark_eV": -5.1}, "As 4p": {"electrons_per_atom": 4.2, "centre_eV": -5.04, "lower_mark_eV": -7.1, "upper_mark_eV": -1.4}}, "states_at_the_fermi_level_per_eV_per_atom": 0.37, "mean_states_per_eV_per_atom_in_ranges_from_the_fermi_level": {"−1.5 to 0 eV": 1.14, "−0.3 to 0 eV": 0.47, "0 to 0.3 eV": 0.45, "0 to 1.5 eV": 0.32}, "shares_at_the_fermi_level_percent": {"Ni 3d": 58, "As 4p": 17, "As 4s": 1, "the rest": 24}, "states_at_the_fermi_level_per_eV_per_atom_of_its_element": {"Ni 3d": 0.43, "As 4s": 0.015, "As 4p": 0.38}}, "structure": {"cell": {"a": 4.976, "c": 7.485}, "sites": [["Mg", "4f", "1/3", "2/3", 0.0635], ["Ni", "6h", 0.8288, 0.6576, 0.25], ["As", "2a", 0, 0, 0]], "relaxed_in": "r²SCAN", "starting_structure": "a guess, made by putting other elements into another crystal's structure, and relaxing or resizing it with learned potentials"}, "ground_state": {"method": "r²SCAN", "program": "our DFT code", "energy_above_hull_meV_per_atom": 0, "magnetic_order": "antiferromagnetic", "kind_of_order_is_decided_in_this_method": false}, "notes_on_the_results": {"notes": ["Within 1.5 eV of the Fermi level the density of states, per eV and atom and averaged over about 0.1 eV, is highest (2.10) at −1.15 eV. Within 1.5 eV of the Fermi level it is lowest (0.18) at +1.40 eV.", "The remaining notes are on the crystal's structure and ground state.", "Learned potentials relaxed some other structures of this formula and put them higher, and DFT didn't calculate them, so one may still be lower.", "The magnetic order is undecided, since the lowest states are too close to rank with confidence. Only some starts reach its moments, and DFT often gives such a metal moments that the real one lacks, so this one's may not be real."]}, "run_times": {"this_property": ["Our DFT code, r²SCAN single point with density of states (12 atoms, 320 k-points, 2,025-point k-mesh for the density of states, spin-polarised): 99 s on 16 vCPUs (Intel Xeon)."]}}